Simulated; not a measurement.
{"series": "added HX (5.0 per nm², or 3/2 for each (1×1) cell of the unreconstructed face (a tetragonal cell, with twice the cubic one's area)), on bare tetragonal SrTiO₃(001), SrO-ended", "what_changes": "the halogen X", "about": "These values are gathered from the members' own records, and the series may have further members that aren't given here. A pair of members is compared in the methods that have both. The methods disagree on it if two put it in opposite orders, each by more than any stated margin, and it's otherwise too close to tell if one is within that margin. Signs are counted likewise. A percentage is null where the mean size is within the margin. Agreement between methods doesn't show that they're right.", "quantities": [{"quantity": "the mean energy of HX(g) → HX(surface, split or whole), in eV", "methods_and_checks": ["r²SCAN+rVV10, on the lowest structures that a search on learned potentials and DFT's relaxations found. A mean or a change counts from the starting surface. RPBE, rev-vdW-DF2 and HSE06 are single points on the r²SCAN+rVV10 structures and lattice, and of those only rev-vdW-DF2 has dispersion. The cell keeps the untreated lattice, so a modified layer can be strained. Energies have no zero-point, thermal or spin–orbit terms, and none is a barrier. These values haven't been checked against measurements."], "members": [{"member": "F", "note": "Back bonds broken in the cell: 7. Added atoms that lie beneath a neighbour, other than H on N, O or a halogen: 0. Atoms other than H, N, O, S and halogens that lie over 1.2 Å from the starting places that they best match: 1 Sr (up to 2.1 Å; 1 lifted by over 1.5 Å, and at most 1.9). Still whole: 0 of the 6 HF. A structure with no broken back bond, and no added atom beneath a neighbour, is within 0.01 eV for each added atom, which is too near to rank.", "r²SCAN+rVV10": -2.02, "RPBE": -1.62, "rev-vdW-DF2": -1.86, "HSE06": -1.86}, {"member": "Cl", "note": "Back bonds broken in the cell: 12. Added atoms that lie beneath a neighbour, other than H on N, O or a halogen: 2. Atoms other than H, N, O, S and halogens that lie over 1.2 Å from the starting places that they best match: 2 Sr (up to 3.5 Å; 2 lifted by over 1.5 Å, and at most 2.6). Still whole: 0 of the 6 HCl.", "r²SCAN+rVV10": -2.21, "RPBE": -1.77, "rev-vdW-DF2": -2.02, "HSE06": -2.06}, {"member": "Br", "note": "Back bonds broken in the cell: 12. Added atoms that lie beneath a neighbour, other than H on N, O or a halogen: 2. Atoms other than H, N, O, S and halogens that lie over 1.2 Å from the starting places that they best match: 2 Sr (up to 3.6 Å; 2 lifted by over 1.5 Å, and at most 2.7). Still whole: 0 of the 6 HBr.", "r²SCAN+rVV10": -2.28, "RPBE": -1.77, "rev-vdW-DF2": -2.06, "HSE06": -2.11}], "agreement": {"margin": 0.03, "all methods": {"on_each_member's_sign": {"agree": 3, "disagree": 0}, "on_each_pair's_order": {"agree": 2, "disagree": 0, "too_close_to_tell": 1}}, "RPBE against r²SCAN+rVV10": {"on_each_member's_sign": {"agree": 3, "disagree": 0}, "on_each_pair's_order": {"agree": 2, "disagree": 0, "too_close_to_tell": 1}, "mean_difference": 0.45, "mean_absolute_difference_as_percent_of_the_mean_size": 20.7, "mean_absolute_difference_in_changes_between_members_as_percent_of_their_mean_size": 42.3}, "rev-vdW-DF2 against r²SCAN+rVV10": {"on_each_member's_sign": {"agree": 3, "disagree": 0}, "on_each_pair's_order": {"agree": 3, "disagree": 0}, "mean_difference": 0.19, "mean_absolute_difference_as_percent_of_the_mean_size": 8.8, "mean_absolute_difference_in_changes_between_members_as_percent_of_their_mean_size": 23.1}, "HSE06 against r²SCAN+rVV10": {"on_each_member's_sign": {"agree": 3, "disagree": 0}, "on_each_pair's_order": {"agree": 3, "disagree": 0}, "mean_difference": 0.16, "mean_absolute_difference_as_percent_of_the_mean_size": 7.4, "mean_absolute_difference_in_changes_between_members_as_percent_of_their_mean_size": 7.7}}}, {"quantity": "the rise of the vacuum level over the slab's inside, in eV", "methods_and_checks": ["r²SCAN+rVV10, on the lowest structures that a search on learned potentials and DFT's relaxations found. A mean or a change counts from the starting surface. RPBE, rev-vdW-DF2 and HSE06 are single points on the r²SCAN+rVV10 structures and lattice, and of those only rev-vdW-DF2 has dispersion. The cell keeps the untreated lattice, so a modified layer can be strained. Energies have no zero-point, thermal or spin–orbit terms, and none is a barrier. These values haven't been checked against measurements. A rebuilt layer's shift of levels depends on the structure that its search ended in, which all the methods share. In 76 such layers a second search moved it by a mean 22% (0.24 eV) in r²SCAN+rVV10, and by up to 2 eV, with a change of sign. It moved 78 plain overlayers' shifts by a mean 4%, and seven of those by 0.05 to 0.5 eV."], "members": [{"member": "F", "r²SCAN+rVV10": 2.59, "RPBE": 2.51, "rev-vdW-DF2": 2.44, "HSE06": 2.66}, {"member": "Cl", "r²SCAN+rVV10": 2.61, "RPBE": 2.59, "rev-vdW-DF2": 2.48, "HSE06": 2.67}, {"member": "Br", "r²SCAN+rVV10": 2.89, "RPBE": 2.85, "rev-vdW-DF2": 2.73, "HSE06": 2.95}], "agreement": {"margin": 0.03, "all methods": {"on_each_member's_sign": {"agree": 3, "disagree": 0}, "on_each_pair's_order": {"agree": 2, "disagree": 0, "too_close_to_tell": 1}}, "RPBE against r²SCAN+rVV10": {"on_each_member's_sign": {"agree": 3, "disagree": 0}, "on_each_pair's_order": {"agree": 2, "disagree": 0, "too_close_to_tell": 1}, "mean_difference": -0.0467, "mean_absolute_difference_as_percent_of_the_mean_size": 1.7, "mean_absolute_difference_in_changes_between_members_as_percent_of_their_mean_size": 20.0}, "rev-vdW-DF2 against r²SCAN+rVV10": {"on_each_member's_sign": {"agree": 3, "disagree": 0}, "on_each_pair's_order": {"agree": 2, "disagree": 0, "too_close_to_tell": 1}, "mean_difference": -0.147, "mean_absolute_difference_as_percent_of_the_mean_size": 5.4, "mean_absolute_difference_in_changes_between_members_as_percent_of_their_mean_size": 10.0}, "HSE06 against r²SCAN+rVV10": {"on_each_member's_sign": {"agree": 3, "disagree": 0}, "on_each_pair's_order": {"agree": 2, "disagree": 0, "too_close_to_tell": 1}, "mean_difference": 0.0633, "mean_absolute_difference_as_percent_of_the_mean_size": 2.3, "mean_absolute_difference_in_changes_between_members_as_percent_of_their_mean_size": 3.3}}}, {"quantity": "the energy to take off SrX₂(g), in eV", "methods_and_checks": ["r²SCAN+rVV10. Each value is one local removal from the lowest structure that a search found, with ligands from within 5 Å. What stays behind was only relaxed, so a value is an upper bound, and can jump by several eV between members with the atom that was within reach and how well its hole heals. All the methods share those structures, so their agreement doesn't make such a jump a trend in etching. None has been checked against a measurement. RPBE, rev-vdW-DF2 and HSE06 are single points on the r²SCAN+rVV10 structures and lattice, and of those only rev-vdW-DF2 has dispersion. The cell keeps the untreated lattice, so a modified layer can be strained. Energies have no zero-point, thermal or spin–orbit terms, and none is a barrier."], "members": [{"member": "F", "note": "Bonds cut: 4 Sr–O and 3 Sr–F. It had 1 of its 2 ligands, and took 1 from other atoms.", "r²SCAN+rVV10": 4.39, "RPBE": 3.15, "rev-vdW-DF2": 4.02, "HSE06": 3.8}, {"member": "Cl", "note": "Bonds cut: 1 Sr–O and 3 Sr–Cl. It had 2 of its 2 ligands already. With the rest in its lowest known form it would be 3.36 eV in r²SCAN+rVV10.", "r²SCAN+rVV10": 4.26, "RPBE": 2.56, "rev-vdW-DF2": 3.97, "HSE06": 3.34}, {"member": "Br", "note": "Bonds cut: 6 Sr–O and 6 Sr–Br. It had 1 of its 2 ligands, but by the net change it left 1 of those behind, and took 2 from other atoms.", "r²SCAN+rVV10": 3.75, "RPBE": 2.16, "rev-vdW-DF2": 3.44, "HSE06": 2.83}], "agreement": {"margin": 0.03, "all methods": {"on_each_member's_sign": {"agree": 3, "disagree": 0}, "on_each_pair's_order": {"agree": 3, "disagree": 0}}, "RPBE against r²SCAN+rVV10": {"on_each_member's_sign": {"agree": 3, "disagree": 0}, "on_each_pair's_order": {"agree": 3, "disagree": 0}, "mean_difference": -1.51, "mean_absolute_difference_as_percent_of_the_mean_size": 36.5, "mean_absolute_difference_in_changes_between_members_as_percent_of_their_mean_size": 71.9}, "rev-vdW-DF2 against r²SCAN+rVV10": {"on_each_member's_sign": {"agree": 3, "disagree": 0}, "on_each_pair's_order": {"agree": 3, "disagree": 0}, "mean_difference": -0.323, "mean_absolute_difference_as_percent_of_the_mean_size": 7.8, "mean_absolute_difference_in_changes_between_members_as_percent_of_their_mean_size": 12.5}, "HSE06 against r²SCAN+rVV10": {"on_each_member's_sign": {"agree": 3, "disagree": 0}, "on_each_pair's_order": {"agree": 3, "disagree": 0}, "mean_difference": -0.81, "mean_absolute_difference_as_percent_of_the_mean_size": 19.6, "mean_absolute_difference_in_changes_between_members_as_percent_of_their_mean_size": 51.6}}}, {"quantity": "the energy to take off H₂O(g), in eV", "methods_and_checks": ["r²SCAN+rVV10. Each value is one local removal from the lowest structure that a search found, with ligands from within 5 Å. What stays behind was only relaxed, so a value is an upper bound, and can jump by several eV between members with the atom that was within reach and how well its hole heals. All the methods share those structures, so their agreement doesn't make such a jump a trend in etching. None has been checked against a measurement. RPBE, rev-vdW-DF2 and HSE06 are single points on the r²SCAN+rVV10 structures and lattice, and of those only rev-vdW-DF2 has dispersion. The cell keeps the untreated lattice, so a modified layer can be strained. Energies have no zero-point, thermal or spin–orbit terms, and none is a barrier."], "members": [{"member": "F", "note": "Bonds cut: 1 Ti–O, 2 Sr–O and 1 O–H. It had 1 of its 2 ligands, and took 1 from other atoms.", "r²SCAN+rVV10": 1.37, "RPBE": 0.92, "rev-vdW-DF2": 1.23, "HSE06": 1.19}, {"member": "Cl", "note": "Bonds cut: 1 Ti–O, 3 Sr–O and 1 O–H. It had 1 of its 2 ligands, and took 1 from other atoms.", "r²SCAN+rVV10": 1.9, "RPBE": 1.17, "rev-vdW-DF2": 1.7, "HSE06": 1.55}, {"member": "Br", "note": "Bonds cut: 1 Ti–O, 3 Sr–O and 1 O–H. It had 1 of its 2 ligands, and took 1 from other atoms.", "r²SCAN+rVV10": 2.0, "RPBE": 1.12, "rev-vdW-DF2": 1.78, "HSE06": 1.64}], "agreement": {"margin": 0.03, "all methods": {"on_each_member's_sign": {"agree": 3, "disagree": 0}, "on_each_pair's_order": {"agree": 2, "disagree": 1}}, "RPBE against r²SCAN+rVV10": {"on_each_member's_sign": {"agree": 3, "disagree": 0}, "on_each_pair's_order": {"agree": 2, "disagree": 1}, "mean_difference": -0.687, "mean_absolute_difference_as_percent_of_the_mean_size": 39.1, "mean_absolute_difference_in_changes_between_members_as_percent_of_their_mean_size": 68.3}, "rev-vdW-DF2 against r²SCAN+rVV10": {"on_each_member's_sign": {"agree": 3, "disagree": 0}, "on_each_pair's_order": {"agree": 3, "disagree": 0}, "mean_difference": -0.187, "mean_absolute_difference_as_percent_of_the_mean_size": 10.6, "mean_absolute_difference_in_changes_between_members_as_percent_of_their_mean_size": 12.7}, "HSE06 against r²SCAN+rVV10": {"on_each_member's_sign": {"agree": 3, "disagree": 0}, "on_each_pair's_order": {"agree": 3, "disagree": 0}, "mean_difference": -0.297, "mean_absolute_difference_as_percent_of_the_mean_size": 16.9, "mean_absolute_difference_in_changes_between_members_as_percent_of_their_mean_size": 28.6}}}]}